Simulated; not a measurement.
{"material": "Fddd TiSi₂(111) on C222₁ BaNb₂O₆(001)", "family": "metals on semiconductors and insulators", "design": {"substrate": "BaNb2O6", "film": "TiSi2", "fit": 1}, "method": "One abrupt interface between two stoichiometric slabs in vacuum, at 0 K, with the film strained to the substrate. Indices are on the axes of each space group's standard setting. Each crystal was relaxed beforehand in r²SCAN+rVV10 in VASP. The learned potential PET-MAD ranked its faces and endings, and with D3 chose the arrangement, and but for magnetic metals and some other magnets set the film's thinning and inner displacements and each slab's far face, which DFT holds as they are. r²SCAN+rVV10 in our DFT code (PAW, 480 eV, dipole correction) relaxed up to 6 Å on each side of the interface, and the same atoms of each slab alone, for up to three pairs of endings. The values are those of the pair with the highest work of separation less the cost of its two cuts, which is the potential's less what the bare slabs gain in DFT. Band edges are those of the unstrained bulk crystals in HSE06, plus any spin–orbit shift from r²SCAN in VASP, lined up by the atoms' potentials in each slab's middle, and followed to the interface along any field there.", "check_against_measurements": {"summary": "The barriers were compared with published measurements on 249 pairs, whatever face was measured and with a pair's two barriers related by its measured gap, and were 0.45 eV off for electrons and 0.53 for holes (root mean square), with the largest misses on wide gaps. Their differences between two substrates under one metal beat predicting none, though for electrons only narrowly without the gaps of over 5 eV, but those between two metals on one substrate didn't: they were 0.44 eV off against 0.38, though 70% of those measured at 0.2 eV or more had the right sign. The works were compared with those of 62 pairs, mostly from liquid drops on ceramics or glass and then raised by 28% (the median by which the solid metals' calculated surface energies exceed their liquids' measured surface tensions), and were 0.76 J/m² too high on average, most of all on nitrides, SiC and diamond, and their differences were worse than predicting none (1.04 against 0.54 J/m²). The dipole is unchecked. Where two metals' barriers were calculated to differ by 0.65 eV or more, the measured difference was typically a third of that, so a ranking of metals is the calculation's, and may not hold in real contacts. The 25 electron barriers that were calculated at 0.6 eV or less, with 1.5 eV or more for holes, were 0.5 eV too low on average. About a fifth of the library was added after this comparison: most of its magnets, ordered alloys and semimetals, every crystal of over 24 atoms, and those with Pr, Nd or a noble gas. Eleven electron barriers with those metals, seven of them Cr's, were then 0.77 eV off, or 0.43 without Cr on BN, which was 2.2 eV too low. Three more were stopped unfinished.", "properties": {"electron barrier": {"bar": "missed, with an error in a change of substrate of 0.63 eV, against a bar of 0.40 and 1.31 for predicting no change", "least_change_taken_as_resolved": "0.65 eV"}, "hole barrier": {"bar": "missed, with an error in a change of substrate of 0.80 eV, against a bar of 0.40 and 1.71 for predicting no change", "least_change_taken_as_resolved": "0.8 eV"}}, "failed": {"a barrier's change between two metals on one substrate": "an error of 0.44 eV, against a bar of 0.40 and 0.38 for predicting no change", "work of separation": "an error in a change of 1.04 J/m², against a bar of 0.45 and 0.54 for predicting no change"}}, "known_limit": "Against measurements of liquid metals on crystals with a gap, this method's works of separation did worse than predicting no change. They are those of ideal, clean faces, and can be many times the measured ones, above all on diamond, SiC and nitrides.", "warnings": ["Only those faces of BaNb₂O₆ that have small cells were tried, so it may have one of lower energy.", "Nothing tests how far the two crystals would react in time, or whether this interface could be grown. Other faces, endings or oxygen contents can give very different values."], "caution": "Some of these results are doubtful; see the notes after them.", "substrate": {"formula": "BaNb2O6", "space_group": "C222_1", "lattice_lengths_A": [7.748, 12.237, 10.291], "face": "(001)", "cells_in_the_ending": 1, "outer_planes_before_relaxing": "O₃, Nb₂ at 0.4 Å, O at 0.9 Å, O₂ at 1.2 Å", "on_the_relaxed_bare_face": "each element's outermost atom lies at a depth of 0.0 Å for O, 0.6 Å for Nb and 4.0 Å for Ba", "hse06_gap_eV": 4.34, "r2scan_rvv10_gap_without_spin_orbit_coupling_eV": 3.36, "spin_orbit_coupling_included": true, "bare_ionisation_energy_eV": 7.89, "bare_electron_affinity_eV": 3.55}, "film": {"formula": "TiSi2", "space_group": "Fddd", "lattice_lengths_A": [4.777, 8.226, 8.508], "face": "(111)", "cells_in_the_ending": 1, "outer_planes_before_relaxing": "Si, Si at 0.9 Å, Ti at 1.3 Å, Ti at 2.2 Å (the cut goes through a plane of Si₂, and leaves it partly filled, with Si)", "on_the_relaxed_bare_face": "each element's outermost atom lies at a depth of 0.0 Å for Si and 0.9 Å for Ti", "note": "The lattice lengths are the unstrained crystal's, and the bare levels the strained film's.", "bare_work_function_eV": 4.59}, "fit": "4 cells of TiSi₂(111) on 2 of BaNb₂O₆(001), with [2-1-1] along [100], in 94.8 Å² and 240 atoms; the film is strained by +4.2% and +1.1% in the plane and −0.8% along its normal", "values": {"electron_barrier_eV": 0.43, "hole_barrier_eV": 3.91, "work_of_separation_J_per_m2": 1.21, "shortest_distance_across_A": 1.63, "interface_dipole_eV": 0.61}, "standard_errors": {}, "definitions": {"electron_barrier_eV": "The substrate's conduction edge less the Fermi level.", "hole_barrier_eV": "The Fermi level less the substrate's valence edge.", "work_of_separation_J_per_m2": "The energy to part the interface into two relaxed slabs, with the film still strained.", "shortest_distance_across_A": "The shortest distance between an atom of the substrate and one of the film.", "interface_dipole_eV": "How far joining raises the film's levels against the substrate's, from where a common vacuum level puts them."}, "search": ["the learned potential PET-MAD, with D3's dispersion, relaxed 96 placings of 3 pairs of endings, and has a work of separation of 1.56 J/m² for this one", "BaNb₂O₆ ends, before relaxing and in one cell of its face, in O₃, Nb₂ at 0.4 Å, O at 0.9 Å, O₂ at 1.2 Å", "TiSi₂ ends, before relaxing and in one cell of its face, in Si, Si at 0.9 Å, Ti at 1.3 Å, Ti at 2.2 Å (the cut goes through a plane of Si₂, and leaves it partly filled, with Si)"], "other_endings": ["in the same DFT with BaNb₂O₆ ending in BaO, O₃ at 1.4 Å, Nb₂ at 1.8 Å, O at 2.2 Å (the cut goes through a plane of Ba₂O₂, and leaves it partly filled, with BaO), which ranks 0.53 J/m² behind: electron barrier 0.40 eV, hole barrier 3.94 eV, dipole +1.93 eV and work of separation 0.68 J/m², with a bare ionisation energy of 6.59 eV for BaNb₂O₆ and Si–O nearest across (its joined cell's furthest atom, of Si, moved 1.33 Å; less sure, for a rearranged joined cell)", "in the same DFT with BaNb₂O₆ ending in BaO, O₃ at 1.4 Å, Nb₂ at 1.8 Å, O at 2.2 Å (the cut goes through a plane of Ba₂O₂, and leaves it partly filled, with BaO), which ranks 0.55 J/m² behind: electron barrier 0.35 eV, hole barrier 3.99 eV, dipole +1.98 eV and work of separation 0.67 J/m², with a bare ionisation energy of 6.59 eV for BaNb₂O₆ and Si–O nearest across (its joined cell's furthest atom, of Si, moved 1.41 Å; less sure, for a rearranged joined cell)"], "bonding": "shortest distance across 1.63 Å (Si–O, the film's atom first); contacts within 1.17 times their covalent radii and 0.7 Å of both atoms' shortest: Si–O 6.3 per nm² at 1.63–1.76 Å, Ti–O 3.2 per nm² at 2.10–2.25 Å, Si–Nb 4.2 per nm² at 2.54–2.70 Å, Ti–Nb 1.1 per nm² at 2.89 Å", "structure": {"cell_A": [[4.145, 6.546, 0.0], [-10.339, 6.546, 0.0], [0.0, 0.0, 48.0]], "symbols": "O Ba Ba O O O O Nb Nb O O O O Nb Nb O O O O Ba Ba O O O O Nb Nb O O O O Nb Nb O O O O Ba Ba O O O O Nb Nb O O O O Nb Nb O O O O Ba Ba O O O O Nb Nb O O O O Nb Nb O O O O Ba Ba O O O O Nb Nb O O O O Nb Nb O O O O Ba Ba O O O O Nb Nb O O O O Nb Nb O O O O Ba Ba O O O O Nb Nb O O O O Nb Nb O O O O Ba Ba O O O O Nb Nb O O O O Nb Nb O O O Si Si Ti Ti Si Si Si Si Ti Ti Si Si Si Si Ti Ti Si Si Si Si Ti Ti Si Si Si Si Ti Ti Si Si Si Si Ti Ti Si Si Si Si Ti Ti Si Si Si Si Ti Ti Si Si Si Si Ti Ti Si Si Si Si Ti Ti Si Si Si Si Ti Ti Si Si Si Si Ti Ti Si Si Si Si Ti Ti Si Si Si Si Ti Ti Si Si Si Si Ti Ti Si Si Si Si Ti Ti Si Si", "substrate_atoms": 144, "positions_from_the_learned_potential_A": [[-8.52, 7.92, 6.95], [-3.71, 6.96, 7.34], [1.17, 3.89, 7.42], [-6.64, 10.85, 6.93], [-1.51, 5.54, 8.29], [-1.17, 2.79, 8.3], [1.12, 6.44, 8.32], [-5.77, 10.56, 8.53], [-7.84, 7.35, 8.57], [-7.06, 9.06, 9.02], [3.27, 5.26, 9.46], [0.77, 1.32, 9.48], [0.78, 4.1, 9.92], [-0.41, 2.67, 10.31], [1.64, 5.95, 10.32], [-5.04, 10.31, 10.6], [-7.35, 6.68, 10.61], [-4.75, 7.6, 10.67], [2.13, 5.18, 12.07], [-2.35, 6.07, 12.07], [-6.94, 8.98, 12.07], [0.37, 2.4, 12.07], [-4.74, 7.6, 13.45], [-5.02, 10.35, 13.52], [-7.34, 6.64, 13.53], [-0.51, 2.47, 13.85], [1.6, 5.69, 13.9], [0.84, 4.05, 14.3], [0.8, 1.27, 14.64], [3.37, 5.32, 14.64], [-7.04, 9.04, 14.99], [-5.88, 10.42, 15.39], [-7.89, 7.14, 15.44], [-1.2, 2.75, 15.76], [1.17, 6.43, 15.76], [-1.44, 5.51, 15.84], [-8.33, 7.91, 17.21], [-3.85, 7.02, 17.22], [0.75, 4.11, 17.22], [-6.57, 10.69, 17.22], [-1.45, 5.49, 18.59], [-1.17, 2.74, 18.67], [1.14, 6.45, 18.67], [-5.69, 10.63, 19.0], [-7.79, 7.4, 19.04], [-7.03, 9.04, 19.44], [3.34, 5.28, 19.79], [-9.56, 7.78, 19.79], [0.84, 4.06, 20.14], [-0.32, 2.67, 20.54], [1.7, 5.95, 20.58], [-4.99, 10.34, 20.91], [-7.36, 6.66, 20.91], [-4.75, 7.59, 20.99], [2.17, 5.15, 22.32], [-2.28, 6.06, 22.32], [-6.94, 9.02, 22.3], [0.4, 2.32, 22.35], [-4.7, 7.59, 23.77], [-4.91, 10.34, 23.84], [-7.29, 6.55, 24.0], [-0.52, 2.48, 24.05], [1.58, 5.64, 24.12], [0.88, 3.96, 24.39], [-9.52, 7.74, 24.9], [-6.91, 11.83, 24.76], [-7.04, 9.04, 25.38], [-5.87, 10.57, 25.7], [-7.93, 7.43, 25.73], [-0.92, 2.82, 26.09], [1.13, 6.15, 26.05], [-1.53, 5.43, 26.47], [-1.27, 7.92, 6.95], [-0.61, 0.41, 7.34], [-6.07, 3.89, 7.42], [-3.54, 4.3, 6.93], [-4.61, 12.09, 8.29], [-4.26, 9.33, 8.3], [-6.12, 6.44, 8.32], [-2.68, 4.02, 8.53], [-0.6, 7.35, 8.57], [-3.96, 2.52, 9.02], [-3.97, 5.26, 9.46], [-2.32, 7.86, 9.48], [-6.46, 4.1, 9.92], [-3.5, 9.22, 10.31], [-5.6, 5.95, 10.32], [-1.95, 3.77, 10.6], [-0.11, 6.68, 10.61], [-1.65, 1.05, 10.67], [-5.11, 5.18, 12.07], [-9.59, 6.07, 12.07], [0.3, 8.98, 12.07], [-2.72, 8.95, 12.07], [-1.65, 1.05, 13.45], [-1.92, 3.81, 13.52], [-0.1, 6.64, 13.53], [-3.61, 9.01, 13.85], [-5.64, 5.69, 13.9], [-2.26, 10.6, 14.3], [-2.29, 7.81, 14.64], [-3.88, 5.32, 14.64], [0.2, 9.04, 14.99], [-2.78, 3.88, 15.39], [-0.65, 7.14, 15.44], [-4.3, 9.3, 15.76], [-6.08, 6.43, 15.76], [-8.68, 5.51, 15.84], [-1.09, 7.91, 17.21], [3.4, 7.02, 17.22], [-2.35, 10.66, 17.22], [-3.47, 4.15, 17.22], [-4.55, 12.04, 18.59], [-4.27, 9.29, 18.67], [-6.1, 6.45, 18.67], [-2.59, 4.08, 19.0], [-0.55, 7.4, 19.04], [-3.94, 2.5, 19.44], [-3.9, 5.28, 19.79], [-2.32, 7.78, 19.79], [-6.4, 4.06, 20.14], [-3.41, 9.21, 20.54], [-5.54, 5.95, 20.58], [-1.9, 3.79, 20.91], [-0.12, 6.66, 20.91], [2.49, 7.59, 20.99], [-5.15, 5.15, 22.42], [-5.43, 12.6, 22.33], [-3.8, 2.41, 22.32], [-2.69, 9.04, 22.41], [2.49, 7.59, 23.77], [-1.96, 3.75, 23.96], [-0.08, 6.63, 23.87], [-3.44, 9.14, 24.17], [-5.45, 5.92, 24.14], [-6.44, 4.08, 25.07], [-2.25, 7.76, 24.77], [-3.94, 5.14, 24.96], [0.29, 8.82, 25.84], [-2.73, 3.96, 25.97], [-0.73, 7.11, 25.8], [-4.39, 9.13, 26.02], [-6.02, 6.32, 26.31], [-8.35, 5.3, 26.25], [1.9, 7.08, 41.07], [-0.81, 4.08, 40.51], [-5.17, 5.0, 40.21], [-3.05, 2.79, 39.39], [-2.56, 5.33, 38.76], [-0.44, 3.04, 38.05], [-4.82, 3.91, 37.8], [1.43, 8.23, 36.82], [-2.22, 4.17, 36.52], [-5.27, 5.21, 35.59], [-4.32, 2.82, 35.29], [-2.66, 5.44, 34.36], [-1.9, 3.05, 34.1], [-4.91, 4.04, 33.16], [0.19, 8.19, 32.87], [-2.35, 4.31, 31.9], [-1.38, 1.93, 31.63], [-4.38, 2.94, 30.63], [-4.21, 5.46, 30.46], [-1.89, 3.21, 29.53], [-1.49, 5.77, 28.84], [0.28, 8.53, 28.1], [-3.95, 4.44, 28.21], [-1.4, 2.05, 27.46], [-3.27, 10.35, 41.07], [-5.98, 7.36, 40.51], [-0.0, 1.73, 40.21], [-8.22, 6.07, 39.39], [-7.72, 8.61, 38.76], [-5.6, 6.32, 38.05], [0.35, 0.64, 37.8], [-3.74, 11.5, 36.82], [-7.39, 7.45, 36.52], [-0.1, 1.94, 35.59], [-9.49, 6.09, 35.29], [-7.83, 8.72, 34.36], [-7.07, 6.32, 34.1], [0.26, 0.76, 33.16], [-4.98, 11.46, 32.87], [-7.48, 7.57, 31.93], [-6.56, 5.18, 31.62], [-9.49, 6.19, 30.73], [1.01, 2.15, 30.5], [-7.09, 6.44, 29.51], [-6.71, 9.01, 29.16], [-4.92, 11.68, 28.25], [-8.85, 7.64, 28.22], [-6.71, 4.77, 26.61], [-7.92, 8.72, 41.07], [-6.5, 12.27, 40.51], [-0.51, 6.64, 40.21], [1.61, 4.43, 39.39], [2.1, 6.97, 38.76], [-6.12, 11.23, 38.05], [-0.16, 5.55, 37.8], [1.95, 3.32, 36.82], [2.43, 5.81, 36.52], [-0.61, 6.85, 35.59], [0.34, 4.46, 35.29], [1.99, 7.08, 34.36], [2.75, 4.68, 34.1], [-0.25, 5.67, 33.16], [0.7, 3.28, 32.87], [2.29, 5.98, 31.95], [-7.01, 10.07, 31.72], [0.15, 4.63, 30.66], [0.52, 7.13, 30.36], [2.47, 4.66, 29.89], [-0.98, 0.63, 29.28], [0.71, 3.48, 28.33], [1.03, 6.08, 27.76], [3.03, 4.78, 27.72], [-2.76, 5.44, 41.07], [-1.33, 8.99, 40.51], [-5.68, 9.91, 40.21], [-3.56, 7.7, 39.39], [-3.07, 10.24, 38.76], [-0.95, 7.95, 38.05], [-5.33, 8.82, 37.8], [-3.22, 6.59, 36.82], [-2.74, 9.08, 36.52], [-5.78, 10.12, 35.59], [-4.83, 7.73, 35.29], [-3.18, 10.35, 34.36], [-2.42, 7.96, 34.1], [-5.42, 8.95, 33.16], [-4.47, 6.55, 32.87], [-2.86, 9.22, 31.93], [-1.84, 6.8, 31.68], [-5.0, 7.85, 30.68], [-4.66, 10.34, 30.44], [-2.69, 7.92, 29.83], [-2.16, 10.48, 29.1], [-4.76, 6.74, 28.18], [-4.41, 9.23, 27.75], [-2.27, 8.15, 27.67]], "relaxed_positions_A": [[-8.52, 7.92, 6.95], [-3.71, 6.96, 7.34], [1.17, 3.89, 7.42], [-6.64, 10.85, 6.93], [-1.51, 5.54, 8.29], [-1.17, 2.79, 8.3], [1.12, 6.44, 8.32], [-5.77, 10.56, 8.53], [-7.84, 7.35, 8.57], [-7.06, 9.06, 9.02], [3.27, 5.26, 9.46], [0.77, 1.32, 9.48], [0.78, 4.1, 9.92], [-0.41, 2.67, 10.31], [1.64, 5.95, 10.32], [-5.04, 10.31, 10.6], [-7.35, 6.68, 10.61], [-4.75, 7.6, 10.67], [2.13, 5.18, 12.07], [-2.35, 6.07, 12.07], [-6.94, 8.98, 12.07], [0.37, 2.4, 12.07], [-4.74, 7.6, 13.45], [-5.02, 10.35, 13.52], [-7.34, 6.64, 13.53], [-0.51, 2.47, 13.85], [1.6, 5.69, 13.9], [0.84, 4.05, 14.3], [0.8, 1.27, 14.64], [3.37, 5.32, 14.64], [-7.04, 9.04, 14.99], [-5.88, 10.42, 15.39], [-7.89, 7.14, 15.44], [-1.2, 2.75, 15.76], [1.17, 6.43, 15.76], [-1.44, 5.51, 15.84], [-8.33, 7.91, 17.21], [-3.85, 7.02, 17.22], [0.75, 4.11, 17.22], [-6.57, 10.69, 17.22], [-1.45, 5.49, 18.59], [-1.17, 2.74, 18.67], [1.14, 6.45, 18.67], [-5.69, 10.63, 19.0], [-7.79, 7.4, 19.04], [-7.03, 9.04, 19.44], [3.34, 5.28, 19.79], [-9.56, 7.78, 19.79], [0.84, 4.06, 20.14], [-0.32, 2.67, 20.54], [1.7, 5.95, 20.58], [-4.99, 10.34, 20.91], [-7.36, 6.66, 20.91], [-4.75, 7.59, 20.99], [2.15, 5.15, 22.31], [-2.27, 6.05, 22.41], [-6.95, 9.01, 22.4], [0.38, 2.34, 22.34], [-4.73, 7.58, 23.79], [-4.95, 10.31, 23.86], [-7.32, 6.54, 23.96], [-0.51, 2.48, 24.09], [1.62, 5.63, 24.16], [0.89, 3.94, 24.41], [-9.51, 7.74, 24.96], [-6.91, 11.79, 24.78], [-6.98, 8.93, 25.42], [-5.89, 10.48, 25.77], [-7.99, 7.37, 25.91], [-1.04, 2.78, 26.11], [1.13, 6.19, 26.05], [-1.47, 5.38, 26.14], [-1.27, 7.92, 6.95], [-0.61, 0.41, 7.34], [-6.07, 3.89, 7.42], [-3.54, 4.3, 6.93], [-4.61, 12.09, 8.29], [-4.26, 9.33, 8.3], [-6.12, 6.44, 8.32], [-2.68, 4.02, 8.53], [-0.6, 7.35, 8.57], [-3.96, 2.52, 9.02], [-3.97, 5.26, 9.46], [-2.32, 7.86, 9.48], [-6.46, 4.1, 9.92], [-3.5, 9.22, 10.31], [-5.6, 5.95, 10.32], [-1.95, 3.77, 10.6], [-0.11, 6.68, 10.61], [-1.65, 1.05, 10.67], [-5.11, 5.18, 12.07], [-9.59, 6.07, 12.07], [0.3, 8.98, 12.07], [-2.72, 8.95, 12.07], [-1.65, 1.05, 13.45], [-1.92, 3.81, 13.52], [-0.1, 6.64, 13.53], [-3.61, 9.01, 13.85], [-5.64, 5.69, 13.9], [-2.26, 10.6, 14.3], [-2.29, 7.81, 14.64], [-3.88, 5.32, 14.64], [0.2, 9.04, 14.99], [-2.78, 3.88, 15.39], [-0.65, 7.14, 15.44], [-4.3, 9.3, 15.76], [-6.08, 6.43, 15.76], [-8.68, 5.51, 15.84], [-1.09, 7.91, 17.21], [3.4, 7.02, 17.22], [-2.35, 10.66, 17.22], [-3.47, 4.15, 17.22], [-4.55, 12.04, 18.59], [-4.27, 9.29, 18.67], [-6.1, 6.45, 18.67], [-2.59, 4.08, 19.0], [-0.55, 7.4, 19.04], [-3.94, 2.5, 19.44], [-3.9, 5.28, 19.79], [-2.32, 7.78, 19.79], [-6.4, 4.06, 20.14], [-3.41, 9.21, 20.54], [-5.54, 5.95, 20.58], [-1.9, 3.79, 20.91], [-0.12, 6.66, 20.91], [2.49, 7.59, 20.99], [-5.17, 5.16, 22.4], [-5.43, 12.6, 22.42], [-3.78, 2.39, 22.38], [-2.74, 9.06, 22.39], [2.55, 7.55, 23.77], [-1.94, 3.7, 23.87], [-0.02, 6.64, 23.83], [-3.45, 9.16, 24.21], [-5.53, 5.95, 24.12], [-6.45, 4.06, 25.06], [-2.24, 7.76, 24.69], [-3.99, 5.08, 24.94], [0.27, 8.81, 25.87], [-2.83, 3.98, 25.96], [-0.76, 7.09, 25.77], [-4.33, 9.12, 26.07], [-6.02, 6.28, 26.29], [-8.33, 5.26, 26.28], [1.94, 7.13, 41.13], [-0.78, 4.13, 40.57], [-5.13, 5.05, 40.26], [-3.01, 2.84, 39.44], [-2.52, 5.38, 38.82], [-0.4, 3.09, 38.11], [-4.78, 3.96, 37.85], [1.47, 8.28, 36.87], [-2.18, 4.22, 36.58], [-5.23, 5.26, 35.65], [-4.28, 2.87, 35.35], [-2.63, 5.49, 34.42], [-1.86, 3.1, 34.16], [-4.87, 4.08, 33.22], [0.23, 8.24, 32.93], [-2.32, 4.34, 31.94], [-1.34, 1.98, 31.68], [-4.27, 3.08, 30.7], [-4.14, 5.57, 30.45], [-1.84, 3.21, 29.52], [-1.42, 5.72, 29.02], [0.19, 8.52, 28.1], [-3.72, 4.44, 28.3], [-1.43, 1.93, 27.45], [-3.23, 10.4, 41.13], [-5.95, 7.4, 40.57], [0.04, 1.78, 40.26], [-8.18, 6.11, 39.44], [-7.69, 8.66, 38.82], [-5.57, 6.37, 38.11], [0.39, 0.69, 37.85], [-3.7, 11.55, 36.87], [-7.35, 7.49, 36.58], [-0.06, 1.99, 35.65], [-9.45, 6.14, 35.35], [-7.8, 8.76, 34.42], [-7.03, 6.37, 34.16], [0.3, 0.81, 33.22], [-4.94, 11.51, 32.93], [-7.44, 7.6, 31.95], [-6.52, 5.21, 31.63], [-9.47, 6.21, 30.76], [1.05, 2.17, 30.53], [-7.08, 6.43, 29.48], [-6.73, 8.99, 29.19], [-4.95, 11.69, 28.23], [-8.93, 7.66, 28.26], [-6.7, 4.71, 26.64], [-7.89, 8.76, 41.13], [-6.46, 12.31, 40.57], [-0.48, 6.69, 40.26], [1.65, 4.48, 39.44], [2.14, 7.02, 38.82], [-6.08, 11.28, 38.11], [-0.12, 5.6, 37.85], [1.98, 3.37, 36.87], [2.47, 5.86, 36.58], [-0.57, 6.89, 35.65], [0.37, 4.5, 35.35], [2.03, 7.13, 34.42], [2.79, 4.73, 34.16], [-0.21, 5.72, 33.22], [0.74, 3.33, 32.93], [2.34, 6.01, 31.99], [-6.98, 10.11, 31.76], [0.21, 4.65, 30.73], [0.58, 7.12, 30.4], [2.53, 4.69, 29.92], [-0.99, 0.65, 29.33], [0.73, 3.53, 28.39], [0.98, 6.09, 27.76], [2.98, 4.78, 27.71], [-2.72, 5.49, 41.13], [-1.29, 9.04, 40.57], [-5.65, 9.96, 40.26], [-3.52, 7.75, 39.44], [-3.03, 10.29, 38.82], [-0.91, 8.0, 38.11], [-5.29, 8.87, 37.85], [-3.18, 6.64, 36.87], [-2.7, 9.13, 36.58], [-5.74, 10.17, 35.65], [-4.8, 7.78, 35.35], [-3.14, 10.4, 34.42], [-2.38, 8.0, 34.16], [-5.38, 8.99, 33.22], [-4.43, 6.6, 32.93], [-2.83, 9.25, 31.95], [-1.95, 6.81, 31.84], [-4.95, 7.9, 30.71], [-4.59, 10.36, 30.43], [-1.84, 8.11, 29.92], [-2.1, 10.54, 29.08], [-4.85, 6.66, 28.04], [-4.39, 9.22, 27.83], [-2.42, 7.88, 27.74]], "largest_force_eV_per_A": 0.067}, "notes_on_the_results": {"warnings": ["The joined cell has rearranged, moving an atom of Si in TiSi₂ by 1.3 Å, and another search could end elsewhere."]}, "run_times": ["structure search with the learned potential PET-MAD and D3 (240 atoms): 1,044 s on 16 vCPUs (AMD EPYC).", "r²SCAN+rVV10 potentials and edges of a bulk crystal in our DFT code (36 atoms): 14 s on 16 vCPUs (AMD EPYC).", "HSE06 band edges of a bulk crystal in our DFT code (36 atoms): 18 s on 60 vCPUs (AMD EPYC).", "r²SCAN+rVV10 relaxation of a slab in our DFT code, 7 runs (96 to 240 atoms): 85 to 1,249 s each on 16 vCPUs (AMD EPYC, Intel Xeon).", "r²SCAN+rVV10 single point of a slab in our DFT code, 3 runs (240 atoms): 278 to 332 s each on 60 vCPUs (Intel Xeon).", "r²SCAN+rVV10 single point of a slab in our DFT code, 4 runs (96 to 144 atoms): 37 to 264 s each on 16 vCPUs (AMD EPYC)."]}